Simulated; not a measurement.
{"formula": "LiY3GeS7", "space_group": "P6_3", "property": "effective masses", "method": {"name": "r²SCAN without spin–orbit coupling or phonons, as the bare bands' conductivity masses, averaged over each edge's carriers at 300 K", "program": "The DFT code and BoltzTraP2 26.3.1", "known_error": "In our tests against HSE06 with spin–orbit coupling, r²SCAN's mean masses were 8% off for the electrons of 12 semiconductors and 13% off for the holes of nine, which were mostly too light."}, "notes": ["A carrier's mass is the harmonic mean over directions.", "The distance to the next band is the least at one k-point, among the states within 0.1 eV of the edge.", "Coordinates of k are in the reciprocal axes of the conventional cell.", "The remaining notes are on the crystal's structure and ground state.", "The gap in r²SCAN is typically 20 to 30% too narrow, by our tests."], "values": {"electron_mass_mₑ": 0.79, "electron_masses_by_direction_mₑ": {"in the ab plane": 1.6, "along c": 0.39}, "electron_density_of_states_mass_mₑ": 1.5, "effective_density_of_conduction_states_at_300_K_per_cm3": 4.4e+19, "conduction_bottom_at": "near k = (0, 0, 0.34)", "distance_to_the_next_conduction_band_eV": 0.35, "hole_mass_mₑ": 1.9, "hole_masses_by_direction_mₑ": {"in the ab plane": 1.5, "along c": 5.1}, "hole_density_of_states_mass_mₑ": 2.7, "effective_density_of_valence_states_at_300_K_per_cm3": 1.1e+20, "valence_top_at": "near k = (0, 0, 0.1)", "distance_to_the_next_valence_band_eV": 0.0}, "structure": {"cell": {"a": 9.752, "c": 5.941}, "sites": [["Li", "2a", 0, 0, 0], ["Y", "6c", 0.1429, 0.3605, 0.203], ["Ge", "2b", "1/3", "2/3", 0.627], ["S", "2b", "1/3", "2/3", -0.0025], ["S", "6c", 0.1021, 0.2485, 0.7716], ["S", "6c", 0.0966, 0.5734, 0.4691]], "relaxed_in": "r²SCAN", "starting_structure": "a guess, made by putting other elements into another crystal's structure, and relaxing or resizing it with learned potentials"}, "ground_state": {"method": "r²SCAN", "program": "dft", "energy_above_hull_meV_per_atom": 0, "magnetic_order": "none"}, "run_times": {"this_property": ["r²SCAN single point with band energies, 6 runs (24 atoms, 36 k-points): from 16 s (bands at 20 k-points) to 2.0 min (bands at 320 k-points) on 16 vCPUs, summing to 5.2 min.", "r²SCAN single point with band energies (24 atoms, 36 k-points, bands at 2 k-points): 13 s on 4 vCPUs (Intel Xeon).", "BoltzTraP2, band interpolation and Boltzmann transport (24 atoms, 7 bands, 645 irreducible k-points): 15 s on 4 vCPUs (Intel Xeon).", "Together these used 85 vCPU-minutes."]}}